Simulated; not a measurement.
{"formula": "Be4B6O12Se", "space_group": "I-43m", "property": "orbital make-up of the electronic states", "method": {"name": "r²SCAN, with Löwdin's projections of the states", "program": "our DFT code", "known_error": "In our tests on 61 crystals, our DFT code and VASP agreed within 0.05 eV on a centre and 1 point on a share nine times in ten, but another choice of orbitals often changes a share by 10 to 60% of itself, and typically moves a centre by 0.1 eV, or by 0.3 for an early metal's d and 0.7 for a metal's p."}, "notes": ["Our DFT code projects the states on free atoms' orbitals, made orthogonal by Löwdin's method, and our own script averages over energy, so counts and shares are approximate.", "A shell's centre is the mean energy of the middle 80% of its filled states, over all its element's atoms, and its marks are the means around their 10% and 90% points. Its count includes its share of the bonds, so a formally empty shell has one too.", "What a shell has below the lowest energy that is counted, as in the 2s bands of N, O and F, is left out, so its count can be short.", "Energies are from the valence-band top, and states are counted down to −12 eV. A shell may have gaps between its marks, so its centre is a mean and needn't be a level. Weight in a distant band can pull a mark far out, and the centre too.", "The shares of the highest filled and the lowest empty state are means over any states that are degenerate with them. Those within 0.3 eV can differ, since a flatter band nearby can outweigh that state.", "These states are calculated without spin–orbit coupling, which would split Se 4p.", "The remaining notes are on the crystal's structure and ground state.", "The gap in r²SCAN is typically 20 to 30% too narrow, by our tests."], "caution": "Some of these results are doubtful; see the notes after them.", "structure": {"cell": {"a": 7.209}, "sites": [["Be", "8c", 0.1812, 0.1812, 0.1812], ["B", "12d", 0.25, 0.5, 0], ["O", "24g", 0.1381, 0.1381, 0.4001], ["Se", "2a", 0, 0, 0]], "relaxed_in": "r²SCAN", "starting_structure": "a guess, made by putting other elements into another crystal's structure, and relaxing or resizing it with learned potentials"}, "values": {"filled_shells": {"B 2p": {"electrons_per_atom": 1.1, "centre_eV": -6.7, "lower_mark_eV": -8.9, "upper_mark_eV": -3.8}, "O 2p": {"electrons_per_atom": 4.9, "centre_eV": -4.64, "lower_mark_eV": -8.7, "upper_mark_eV": -1.7}, "Se 4p": {"electrons_per_atom": 4.5, "centre_eV": -0.4, "lower_mark_eV": -3.0, "upper_mark_eV": 0.0}}, "shares_within_0.3_eV_of_the_valence_band_top_percent": {"Se 4p": 62, "O 2p": 23, "B 2p": 1, "the rest": 14}, "shares_within_0.3_eV_of_the_conduction_band_bottom_percent": {"B 2p": 9, "O 2p": 4, "Se 4p": 1, "the rest": 86}, "shares_of_the_highest_filled_state_percent": {"Se 4p": 60, "O 2p": 28, "the rest": 12}, "shares_of_the_lowest_empty_state_percent": {"the rest": 100}}, "ground_state": {"method": "r²SCAN", "program": "our DFT code", "energy_above_hull_meV_per_atom": 0, "magnetic_order": "none"}, "notes_on_the_results": {"notes": ["The rest of the states lies in shells that aren't named, such as most elements' outer s, or in no orbital, as between the atoms. At the conduction-band bottom it is so large that the named shells are a poor description."]}, "run_times": {"this_property": ["Our DFT code, r²SCAN single point with density of states (23 atoms, 5×5×5 k-mesh, 11×11×11 k-mesh for the density of states): 8 s on 16 vCPUs (AMD EPYC)."]}}